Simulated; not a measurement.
{"material": "Im-3m W(111) on R-3c Cr₂O₃(0001)", "family": "metals on semiconductors and insulators", "design": {"substrate": "Cr2O3", "film": "W", "fit": 1}, "method": "One abrupt interface between two stoichiometric slabs in vacuum, at 0 K, with the film strained to the substrate. Indices are on the axes of each space group's standard setting. Each crystal was relaxed beforehand in r²SCAN+rVV10 in VASP. The learned potential PET-MAD ranked its faces and endings, and with D3 chose the arrangement, and but for magnetic metals and some other magnets set the film's thinning and inner displacements and each slab's far face, which DFT holds as they are. r²SCAN+rVV10 in our DFT code (PAW, 480 eV, dipole correction) relaxed up to 6 Å on each side of the interface, and the same atoms of each slab alone, for up to three pairs of endings. The values are those of the pair with the highest work of separation less the cost of its two cuts, which is the potential's less what the bare slabs gain in DFT. Band edges are those of the unstrained bulk crystals in HSE06, plus any spin–orbit shift from r²SCAN in VASP, lined up by the atoms' potentials in each slab's middle, and followed to the interface along any field there.", "check_against_measurements": {"summary": "The barriers were compared with published measurements on 249 pairs, whatever face was measured and with a pair's two barriers related by its measured gap, and were 0.45 eV off for electrons and 0.53 for holes (root mean square), with the largest misses on wide gaps. Their differences between two substrates under one metal beat predicting none, though for electrons only narrowly without the gaps of over 5 eV, but those between two metals on one substrate didn't: they were 0.44 eV off against 0.38, though 70% of those measured at 0.2 eV or more had the right sign. The works were compared with those of 62 pairs, mostly from liquid drops on ceramics or glass and then raised by 28% (the median by which the solid metals' calculated surface energies exceed their liquids' measured surface tensions), and were 0.76 J/m² too high on average, most of all on nitrides, SiC and diamond, and their differences were worse than predicting none (1.04 against 0.54 J/m²). The dipole is unchecked. Where two metals' barriers were calculated to differ by 0.65 eV or more, the measured difference was typically a third of that, so a ranking of metals is the calculation's, and may not hold in real contacts. The 25 electron barriers that were calculated at 0.6 eV or less, with 1.5 eV or more for holes, were 0.5 eV too low on average. About a fifth of the library was added after this comparison: most of its magnets, ordered alloys and semimetals, every crystal of over 24 atoms, and those with Pr, Nd or a noble gas. Eleven electron barriers with those metals, seven of them Cr's, were then 0.77 eV off, or 0.43 without Cr on BN, which was 2.2 eV too low. Three more were stopped unfinished.", "properties": {"electron barrier": {"bar": "missed, with an error in a change of substrate of 0.63 eV, against a bar of 0.40 and 1.31 for predicting no change", "least_change_taken_as_resolved": "0.65 eV"}, "hole barrier": {"bar": "missed, with an error in a change of substrate of 0.80 eV, against a bar of 0.40 and 1.71 for predicting no change", "least_change_taken_as_resolved": "0.8 eV"}}, "failed": {"a barrier's change between two metals on one substrate": "an error of 0.44 eV, against a bar of 0.40 and 0.38 for predicting no change", "work of separation": "an error in a change of 1.04 J/m², against a bar of 0.45 and 0.54 for predicting no change"}}, "known_limit": "Against measurements of liquid metals on crystals with a gap, this method's works of separation did worse than predicting no change. They are those of ideal, clean faces, and can be many times the measured ones, above all on diamond, SiC and nitrides. Our DFT code often warns that a k-mesh, which is shifted off Γ, lacks the crystal's symmetry. For 107 bulk crystals with that warning, the HSE06 gaps were within 0.1 eV of VASP's. Its effect on the slabs is untested.", "warnings": ["HSE06 can miss a magnet's gap by over 1 eV. It makes those of iron(III)'s and chromium(III)'s oxides too wide, and those of manganese(II)'s compounds too narrow.", "Nothing tests how far the two crystals would react in time, or whether this interface could be grown. Other faces, endings or oxygen contents can give very different values."], "caution": "Some of these results are doubtful; see the notes after them.", "substrate": {"formula": "Cr2O3", "space_group": "R-3c", "lattice_lengths_A": [4.943, 4.943, 13.626], "face": "(0001)", "cells_in_the_ending": 1, "outer_planes_before_relaxing": "Cr, O₃ at 0.9 Å, Cr at 1.9 Å, Cr at 2.3 Å", "on_the_relaxed_bare_face": "each element's outermost atom lies at a depth of 0.0 Å for Cr and 0.4 Å for O", "space_group_note": "The group is that without the spins. The cell was relaxed in a magnetic order of lower symmetry.", "hse06_gap_eV": 4.54, "r2scan_rvv10_gap_without_spin_orbit_coupling_eV": 2.59, "spin_orbit_coupling_included": false, "bare_ionisation_energy_eV": 6.23, "bare_electron_affinity_eV": 1.69}, "film": {"formula": "W", "space_group": "Im-3m", "lattice_lengths_A": [3.159, 3.159, 3.159], "face": "(111)", "cells_in_the_ending": 1, "outer_planes_before_relaxing": "W, W at 0.9 Å, W at 1.8 Å, W at 2.7 Å", "note": "The lattice lengths are the unstrained crystal's, and the bare levels the strained film's.", "bare_work_function_eV": 4.32}, "fit": "4 cells of W(111) on 3 of Cr₂O₃(0001), with [1-10] along [10-10], in 63.5 Å² and 172 atoms; the film is strained by −4.2% and −4.2% in the plane and +4.0% along its normal", "values": {"electron_barrier_eV": 1.75, "hole_barrier_eV": 2.8, "work_of_separation_J_per_m2": 2.93, "shortest_distance_across_A": 1.98, "interface_dipole_eV": 0.88}, "standard_errors": {}, "definitions": {"electron_barrier_eV": "The substrate's conduction edge less the Fermi level.", "hole_barrier_eV": "The Fermi level less the substrate's valence edge.", "work_of_separation_J_per_m2": "The energy to part the interface into two relaxed slabs, with the film still strained.", "shortest_distance_across_A": "The shortest distance between an atom of the substrate and one of the film.", "interface_dipole_eV": "How far joining raises the film's levels against the substrate's, from where a common vacuum level puts them."}, "search": ["the learned potential PET-MAD, with D3's dispersion, relaxed 32 placings, and has a work of separation of 2.77 J/m² for this one", "Cr₂O₃ ends, before relaxing and in one cell of its face, in Cr, O₃ at 0.9 Å, Cr at 1.9 Å, Cr at 2.3 Å", "the potential has no spin, and was given Ga in place of Cr"], "other_endings": [], "bonding": "shortest distance across 1.98 Å (W–O, the film's atom first); contacts within 1.17 times their covalent radii and 0.7 Å of both atoms' shortest: W–O 9.5 per nm² at 1.98–2.55 Å, W–Cr 18.9 per nm² at 2.54–3.23 Å", "magnetism": ["bulk Cr₂O₃ is antiferromagnetic, with 2.8 µB on Cr, which came lowest from 10 collinear starts in VASP's r²SCAN before it was relaxed, by 23 meV for each magnetic atom; longer and non-collinear orders weren't tried, and the real crystal's may differ", "in our DFT code's spheres, which differ from VASP's, its magnetic atoms nearest the interface have 1.9 to 2.3 µB on Cr, against 2.1 µB on Cr at the bare face; inside the slab they have 2.3 to 2.4 µB on Cr", "Cr₂O₃'s cells are counted as magnetic ones, and its slab's moments needn't cancel", "with spins started as in the bulk, the joined cell has 0.5 µB, and its parts 0.0"], "moments_of_the_structures_atoms_bohr_magnetons": [2.08, -0.05, -0.05, -0.05, -2.23, 2.36, 0.0, 0.0, 0.0, -2.3, 2.3, 0.0, 0.0, 0.0, -2.33, 2.36, 0.0, 0.0, 0.0, -2.34, 2.35, 0.0, 0.0, 0.0, -2.34, 2.34, -0.0, -0.0, 0.0, -2.32, 2.36, 0.01, 0.01, 0.0, -2.34, 2.2, -0.01, -0.01, 0.01, -1.93, 2.08, -0.05, -0.05, -0.05, -2.23, 2.36, 0.0, 0.0, 0.0, -2.3, 2.3, 0.0, 0.0, 0.0, -2.33, 2.36, 0.0, 0.0, 0.0, -2.34, 2.35, 0.0, -0.0, 0.0, -2.34, 2.35, 0.0, 0.0, -0.0, -2.34, 2.32, 0.0, 0.01, -0.0, -2.36, 2.28, 0.02, -0.01, 0.0, -2.26, 2.08, -0.05, -0.05, -0.05, -2.23, 2.36, 0.0, 0.0, 0.0, -2.3, 2.3, 0.0, 0.0, 0.0, -2.33, 2.36, 0.0, 0.0, 0.0, -2.34, 2.34, -0.0, 0.0, 0.0, -2.34, 2.35, 0.0, 0.0, 0.0, -2.31, 2.32, 0.01, -0.0, 0.0, -2.32, 2.19, -0.01, 0.0, -0.03, -2.01, -0.03, -0.0, -0.02, 0.0, -0.0, -0.01, 0.01, -0.03, 0.02, -0.04, 0.07, -0.01, 0.08, -0.03, 0.0, -0.02, 0.0, -0.01, -0.01, -0.0, -0.02, 0.02, -0.03, 0.08, -0.03, 0.03, -0.03, -0.0, -0.02, -0.0, -0.0, -0.01, 0.0, -0.02, 0.01, -0.02, 0.02, -0.04, 0.06, -0.03, -0.0, -0.01, -0.0, -0.0, -0.01, 0.0, -0.02, 0.01, -0.02, 0.01, 0.06, 0.06], "structure": {"cell_A": [[0.0, 8.562, 0.0], [-7.415, -4.281, 0.0], [0.0, 0.0, 43.2]], "symbols": "Cr O O O Cr Cr O O O Cr Cr O O O Cr Cr O O O Cr Cr O O O Cr Cr O O O Cr Cr O O O Cr Cr O O O Cr Cr O O O Cr Cr O O O Cr Cr O O O Cr Cr O O O Cr Cr O O O Cr Cr O O O Cr Cr O O O Cr Cr O O O Cr Cr O O O Cr Cr O O O Cr Cr O O O Cr Cr O O O Cr Cr O O O Cr Cr O O O Cr Cr O O O Cr Cr O O O Cr W W W W W W W W W W W W W W W W W W W W W W W W W W W W W W W W W W W W W W W W W W W W W W W W W W W W", "substrate_atoms": 120, "positions_from_the_learned_potential_A": [[-4.94, 2.85, 6.98], [-3.18, 2.92, 7.14], [-0.83, 1.3, 7.14], [-5.88, 4.35, 7.14], [-2.47, 1.43, 8.05], [-2.47, 4.28, 8.4], [-1.71, 2.75, 9.4], [-1.7, 0.11, 9.4], [-4.0, 1.42, 9.4], [-4.94, 2.85, 10.25], [-2.47, 1.43, 10.83], [-5.7, 1.54, 11.67], [-5.7, 4.17, 11.67], [-3.42, 2.85, 11.67], [-2.47, 4.28, 12.62], [-4.94, 2.85, 12.99], [-4.18, 1.32, 13.94], [-1.71, 2.96, 13.94], [-3.99, 4.28, 13.94], [-2.47, 1.43, 14.89], [-2.47, 4.28, 15.26], [-3.23, 0.11, 16.21], [-3.23, 2.74, 16.21], [-0.95, 1.43, 16.21], [-4.94, 2.85, 17.16], [-2.47, 1.43, 17.53], [-4.18, 4.17, 18.48], [-4.18, 1.54, 18.48], [-6.46, 2.85, 18.48], [-2.47, 4.28, 19.26], [-4.96, 2.89, 19.88], [-3.23, 3.02, 20.68], [-0.82, 1.36, 20.9], [-5.92, 4.35, 20.71], [-2.58, 1.52, 21.54], [-2.41, 4.34, 22.09], [-1.8, 2.77, 23.14], [-1.0, -0.09, 23.86], [-3.9, 1.39, 22.92], [-4.97, 2.85, 23.53], [-0.0, 2.85, 6.98], [-5.66, -1.37, 7.14], [-3.3, 5.58, 7.14], [-0.94, 4.35, 7.14], [-4.94, -2.85, 8.05], [-4.94, 0.0, 8.4], [-4.18, -1.53, 9.4], [-4.17, 4.39, 9.4], [-6.47, -2.86, 9.4], [-0.0, 2.85, 10.25], [-4.94, -2.85, 10.83], [-0.76, 1.54, 11.67], [-0.76, 4.17, 11.67], [-5.89, -1.43, 11.67], [-4.94, -0.0, 12.62], [-0.0, 2.85, 12.99], [-6.65, -2.96, 13.94], [-4.18, -1.32, 13.94], [-6.46, -0.0, 13.94], [-4.94, 5.71, 14.89], [-4.94, -0.0, 15.26], [-5.7, 4.39, 16.21], [-5.7, -1.54, 16.21], [-3.42, 5.71, 16.21], [-0.0, 2.85, 17.16], [-4.94, 5.71, 17.53], [-6.65, -0.11, 18.48], [-6.65, -2.74, 18.48], [-1.52, 2.85, 18.48], [-4.94, 0.01, 19.28], [-7.37, -1.46, 19.91], [-5.67, -1.35, 20.87], [-3.21, 5.6, 20.71], [-0.92, 4.23, 20.72], [-4.87, 5.68, 21.72], [-4.86, -0.09, 22.18], [-3.98, -1.5, 23.16], [-4.11, 4.35, 22.86], [-6.45, -2.95, 23.12], [-0.1, 2.72, 23.99], [-2.47, -1.43, 6.98], [-0.71, 7.2, 7.14], [-5.77, 1.3, 7.14], [-3.41, 0.07, 7.14], [-0.0, 5.71, 8.05], [-0.0, 0.0, 8.4], [-6.66, 2.75, 9.4], [-6.65, 0.11, 9.4], [-1.53, 5.7, 9.4], [-2.47, -1.43, 10.25], [-0.0, 5.71, 10.83], [-3.23, 5.82, 11.67], [-3.23, -0.11, 11.67], [-0.95, 7.13, 11.67], [-0.0, 8.56, 12.62], [-2.47, 7.13, 12.99], [-1.71, 5.6, 13.94], [-6.65, 2.96, 13.94], [-1.52, -0.0, 13.94], [-0.0, 5.71, 14.89], [-0.0, 8.56, 15.26], [-0.76, 4.39, 16.21], [-0.76, 7.02, 16.21], [-5.89, 1.43, 16.21], [-2.47, 7.13, 17.16], [-0.0, 5.71, 17.53], [-1.71, -0.11, 18.48], [-1.71, 5.82, 18.48], [-3.99, -1.43, 18.48], [-0.0, 8.55, 19.23], [-2.49, -1.43, 19.89], [-0.77, 7.34, 20.68], [-5.67, 1.27, 20.72], [-3.41, -0.01, 20.78], [-0.0, 5.74, 21.41], [-7.41, -4.24, 22.04], [-6.64, 2.71, 22.74], [-6.46, -0.01, 23.26], [-1.38, 5.71, 22.75], [-0.62, 6.58, 24.21], [-2.89, 6.85, 36.22], [-0.42, 6.85, 35.42], [-1.66, 0.43, 34.55], [-2.89, 2.58, 33.58], [-0.42, 6.86, 32.62], [-1.66, 0.44, 31.68], [-2.9, 6.86, 30.73], [-0.43, 6.86, 29.79], [-1.66, 0.44, 28.83], [-2.89, 6.87, 27.88], [-0.43, 6.87, 26.97], [-1.7, 0.39, 25.87], [-3.26, -1.7, 24.92], [-2.89, 2.57, 36.22], [-0.42, 2.57, 35.42], [-1.66, 4.71, 34.55], [-2.89, 6.86, 33.58], [-0.42, 2.58, 32.62], [-1.66, 4.72, 31.68], [-2.9, 2.58, 30.73], [-0.43, 2.57, 29.77], [-1.66, 4.72, 28.82], [-2.88, 2.56, 27.87], [-0.47, 2.57, 26.9], [-1.64, 4.75, 26.0], [-2.79, 2.57, 25.06], [-6.6, 4.71, 36.22], [-4.13, 4.71, 35.42], [-5.37, -1.71, 34.55], [-6.6, 0.43, 33.58], [-4.13, 4.72, 32.62], [-5.37, -1.7, 31.68], [-6.6, 4.72, 30.73], [-4.13, 4.72, 29.78], [-5.37, -1.71, 28.86], [-6.62, 4.71, 27.89], [-4.09, 4.73, 26.94], [-5.4, -1.74, 26.17], [-6.56, 4.73, 25.11], [-6.6, 0.43, 36.22], [-4.13, 0.43, 35.42], [-5.37, 2.57, 34.55], [-6.6, 4.72, 33.58], [-4.13, 0.44, 32.62], [-5.37, 2.58, 31.68], [-6.6, 0.44, 30.73], [-4.13, 0.44, 29.79], [-5.35, 2.58, 28.86], [-6.6, 0.45, 27.94], [-4.1, 0.43, 26.94], [-5.33, 2.62, 26.08], [-6.42, 0.43, 25.21]], "relaxed_positions_A": [[-4.94, 2.85, 6.98], [-3.18, 2.92, 7.14], [-0.83, 1.3, 7.14], [-5.88, 4.35, 7.14], [-2.47, 1.43, 8.05], [-2.47, 4.28, 8.4], [-1.71, 2.75, 9.4], [-1.7, 0.11, 9.4], [-4.0, 1.42, 9.4], [-4.94, 2.85, 10.25], [-2.47, 1.43, 10.83], [-5.7, 1.54, 11.67], [-5.7, 4.17, 11.67], [-3.42, 2.85, 11.67], [-2.47, 4.28, 12.62], [-4.94, 2.85, 12.99], [-4.18, 1.32, 13.94], [-1.71, 2.96, 13.94], [-3.99, 4.28, 13.94], [-2.47, 1.43, 14.89], [-2.47, 4.28, 15.26], [-3.23, 0.11, 16.21], [-3.23, 2.74, 16.21], [-0.95, 1.43, 16.21], [-4.94, 2.85, 17.16], [-2.47, 1.43, 17.53], [-4.18, 4.17, 18.48], [-4.18, 1.54, 18.48], [-6.46, 2.85, 18.48], [-2.48, 4.27, 19.42], [-4.94, 2.86, 19.81], [-3.22, 2.93, 20.77], [-0.8, 1.36, 20.73], [-5.89, 4.33, 20.74], [-2.45, 1.39, 21.82], [-2.47, 4.35, 22.01], [-1.83, 2.83, 23.05], [-1.56, 0.09, 23.29], [-3.93, 1.39, 23.04], [-5.04, 2.82, 23.36], [-0.0, 2.85, 6.98], [-5.66, -1.37, 7.14], [-3.3, 5.58, 7.14], [-0.94, 4.35, 7.14], [-4.94, -2.85, 8.05], [-4.94, 0.0, 8.4], [-4.18, -1.53, 9.4], [-4.17, 4.39, 9.4], [-6.47, -2.86, 9.4], [-0.0, 2.85, 10.25], [-4.94, -2.85, 10.83], [-0.76, 1.54, 11.67], [-0.76, 4.17, 11.67], [-5.89, -1.43, 11.67], [-4.94, 0.0, 12.62], [0.0, 2.85, 12.99], [-6.65, -2.96, 13.94], [-4.18, -1.32, 13.94], [-6.46, 0.0, 13.94], [-4.94, 5.71, 14.89], [-4.94, 0.0, 15.26], [-5.7, 4.39, 16.21], [-5.7, -1.54, 16.21], [-3.42, 5.71, 16.21], [0.0, 2.85, 17.16], [-4.94, 5.71, 17.53], [-6.65, -0.11, 18.48], [-6.65, -2.74, 18.48], [-1.52, 2.85, 18.48], [-4.94, 0.0, 19.44], [-7.4, -1.43, 19.79], [-5.69, -1.32, 20.78], [-3.26, 5.62, 20.73], [-0.95, 4.25, 20.71], [-4.91, 5.75, 21.82], [-4.89, -0.03, 22.07], [-4.1, -1.49, 23.07], [-4.12, 4.36, 22.94], [-6.53, -2.9, 23.05], [-0.14, 2.83, 23.99], [-2.47, -1.43, 6.98], [-0.71, 7.2, 7.14], [-5.77, 1.3, 7.14], [-3.41, 0.07, 7.14], [-0.0, 5.71, 8.05], [-0.0, 0.0, 8.4], [-6.66, 2.75, 9.4], [-6.65, 0.11, 9.4], [-1.53, 5.7, 9.4], [-2.47, -1.43, 10.25], [-0.0, 5.71, 10.83], [-3.23, 5.82, 11.67], [-3.23, -0.11, 11.67], [-0.95, 7.13, 11.67], [0.0, 8.56, 12.62], [-2.47, 7.13, 12.99], [-1.71, 5.6, 13.94], [-6.65, 2.96, 13.94], [-1.52, 0.0, 13.94], [0.0, 5.71, 14.89], [0.0, 8.56, 15.26], [-0.76, 4.39, 16.21], [-0.76, 7.02, 16.21], [-5.89, 1.43, 16.21], [-2.47, 7.13, 17.16], [0.0, 5.71, 17.53], [-1.71, -0.11, 18.48], [-1.71, 5.82, 18.48], [-3.99, -1.43, 18.48], [0.0, 8.57, 19.41], [-2.48, -1.43, 19.79], [-0.78, 7.24, 20.71], [-5.7, 1.31, 20.76], [-3.39, 0.0, 20.77], [-0.05, 5.65, 21.67], [-7.48, -4.21, 21.96], [-6.76, 2.79, 22.75], [-6.61, 0.09, 23.04], [-1.54, 5.71, 23.01], [-0.63, 7.01, 24.16], [-2.85, 7.04, 36.08], [-0.38, 7.04, 35.29], [-1.61, 0.62, 34.42], [-2.85, 2.76, 33.45], [-0.38, 7.04, 32.49], [-1.62, 0.62, 31.54], [-2.85, 7.05, 30.6], [-0.39, 7.05, 29.64], [-1.62, 0.63, 28.67], [-2.83, 7.06, 27.72], [-0.38, 7.06, 26.8], [-1.6, 0.59, 25.67], [-3.1, -1.52, 24.78], [-2.85, 2.76, 36.08], [-0.38, 2.76, 35.29], [-1.61, 4.9, 34.42], [-2.85, 7.04, 33.45], [-0.38, 2.76, 32.49], [-1.62, 4.9, 31.54], [-2.85, 2.77, 30.6], [-0.38, 2.77, 29.63], [-1.62, 4.91, 28.67], [-2.84, 2.76, 27.69], [-0.4, 2.77, 26.78], [-1.61, 4.93, 25.79], [-2.8, 2.75, 24.87], [-6.56, 4.9, 36.08], [-4.08, 4.9, 35.29], [-5.32, -1.52, 34.42], [-6.56, 0.62, 33.45], [-4.09, 4.9, 32.49], [-5.32, -1.52, 31.54], [-6.56, 4.91, 30.6], [-4.08, 4.91, 29.62], [-5.32, -1.51, 28.69], [-6.58, 4.9, 27.74], [-4.06, 4.92, 26.76], [-5.35, -1.5, 25.98], [-6.42, 4.96, 24.95], [-6.56, 0.62, 36.08], [-4.08, 0.62, 35.29], [-5.32, 2.76, 34.42], [-6.56, 4.9, 33.45], [-4.09, 0.62, 32.49], [-5.32, 2.76, 31.54], [-6.56, 0.63, 30.6], [-4.08, 0.63, 29.62], [-5.31, 2.77, 28.7], [-6.57, 0.64, 27.76], [-4.05, 0.64, 26.74], [-5.32, 2.78, 25.89], [-6.47, 0.63, 24.98]], "largest_force_eV_per_A": 0.073}, "notes_on_the_results": {"warnings": ["The joined cell has rearranged, moving an atom of Cr in Cr₂O₃ by 1.9 Å, and another search could end elsewhere."]}, "run_times": ["structure search with the learned potential PET-MAD and D3 (172 atoms): 473 s on 16 vCPUs (AMD EPYC).", "r²SCAN+rVV10 potentials and edges of a bulk crystal in our DFT code (10 atoms): 21 s on 16 vCPUs (AMD EPYC).", "HSE06 band edges of a bulk crystal in our DFT code (10 atoms): 43 s on 16 vCPUs (Intel Xeon).", "r²SCAN+rVV10 relaxation of a slab in our DFT code, 3 runs (52 to 172 atoms): 47 to 2,778 s each on 16 vCPUs (AMD EPYC).", "r²SCAN+rVV10 single point of a slab in our DFT code (172 atoms): 516 s on 60 vCPUs (Intel Xeon).", "r²SCAN+rVV10 single point of a slab in our DFT code, 2 runs (52 to 120 atoms): 20 to 476 s each on 16 vCPUs (AMD EPYC)."]}